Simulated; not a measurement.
{"title": "Ordered monolayers of R–C≡CH (R = phenyl) on bare NiAl(110)", "method": "Plane-wave PAW DFT in VASP 6.6.1, at 0 K with no vibrations. rev-vdW-DF2 relaxed the structures, and r²SCAN+rVV10, optB88-vdW and BEEF-vdW are single points on those. The three vdW-DFs use VASP's recommended PAW datasets at 500 eV, and r²SCAN+rVV10 harder ones at 600 eV. The single points have real-space projectors, a dipole correction and on a metal a finer mesh of k-points than the relaxations. Smearing is Gaussian, of 0.15 eV on a metal and otherwise 0.03, and energies are extrapolated to none. At each density, rigid molecules with extended chains were packed from random starts, the learned potential PET-MAD-S with D3 relaxed and varied the best of those, and DFT relaxed the lowest few. The free molecule is the lowest of up to four conformers, with its chain extended. A further search started with a ring lying flat on the face, and kept only layers whose every molecule is bound to it.", "known_errors": "This kind of calculation missed our marks against measured monolayers, each of which was compared at its measured density, or else at the one with the lowest energy per molecule. For 33 layers the change of work function was off by 0.5 to 0.6 eV (69 to 87%, by the functional), mostly too negative, which is about as poor as guessing one value. Only 8 of those were measured from a clean face, and there rev-vdW-DF2 was off by 0.4 eV (56%). The tilts of 22 were off by 23° (109%), mostly too large. The thicknesses of 13 were off by 18%, and the densities of 18 by 19%, both mostly too small. The energies are unchecked. A second, harder search of 55 random layers found a packing over 0.1 eV lower for 3 of them, by up to 0.3 eV (16%). It moved their changes of work function, which depend strongly on the packing, by about 0.14 eV (12%) on average, and by up to 1.6 eV. Finer k-points moved 16 layers' energies by at most 0.02 eV (0.3% on average). The layer is a perfect crystal with at most three molecules in its cell, on a flat face. So small a cell can space the heads unevenly, which overstates a layer's crowding. A real layer has disordered chains, domains and pinholes, and may rebuild the face, as thiolates do on Cu, Ag and Au by binding adatoms. The search started from the stated form of the head, with acidic protons free to move, so another form may be lower. No barrier to forming the layer, or to its falling apart, was calculated. The energies leave out the entropy that a gas loses on binding, and any solvent, so they don't by themselves say which density forms. ", "face": {"name": "bare NiAl(110)", "made": "The slab was cut from the bulk crystal, with 4 atomic layers. The lowest 2 are held at the bulk's places. It keeps the lattice constants of r²SCAN+rVV10, and was relaxed again in each layer's own cell."}, "molecule": {"formula": "C₈H₆", "smiles": "C#Cc1ccccc1", "R": "phenyl"}, "equation": "R–C≡CH → RCC* + ½ H₂", "notation": "* marks what is on the face, and a negative energy is downhill from the clean face and the gas. A tilt is from the face's normal, and the thickness runs from the clean face's highest atom to each molecule's highest, both other than H, and is averaged over the cell's molecules. The change of work function is that of the vacuum level over the face, against that under the slab.", "layers": [{"molecules_per_nm²": 4.33, "area_per_molecule_Å²": 23.1, "molecules_in_the_cell": 2, "k_points": "5×8", "energy_of_the_equation_per_molecule_eV": {"rev-vdW-DF2": -1.48, "r²SCAN+rVV10": -1.71, "optB88-vdW": -1.48, "BEEF-vdW": -0.92}, "energy_per_area_in_rev-vdW-DF2_eV_per_nm²": -6.4, "change_of_work_function_eV": {"rev-vdW-DF2": -1.6, "r²SCAN+rVV10": -1.74, "optB88-vdW": -1.55, "BEEF-vdW": -1.52}, "work_function_of_the_clean_slab_eV": {"rev-vdW-DF2": 4.89, "r²SCAN+rVV10": 4.87, "optB88-vdW": 4.88, "BEEF-vdW": 4.9}, "tilt_of_each_tail_degrees": [25, 20], "thickness_Å": 5.7, "each_molecule's_bonds_to_the_face_Å": ["C–Ni 1.85, C–Ni 2.02, C–Ni 2.09, C–Al 2.27, C–Al 2.32", "C–Ni 1.84, C–Ni 2.03, C–Ni 2.13, C–Al 2.15"], "packings_relaxed_with_the_potential": 76, "DFT's_other_packings_above_it_eV_per_molecule": [0.03, 0.03]}, {"molecules_per_nm²": 3.46, "area_per_molecule_Å²": 28.9, "molecules_in_the_cell": 2, "k_points": "4×8", "energy_of_the_equation_per_molecule_eV": {"rev-vdW-DF2": -1.49, "r²SCAN+rVV10": -1.72, "optB88-vdW": -1.47, "BEEF-vdW": -0.99}, "energy_per_area_in_rev-vdW-DF2_eV_per_nm²": -5.2, "change_of_work_function_eV": {"rev-vdW-DF2": -1.52, "r²SCAN+rVV10": -1.66, "optB88-vdW": -1.5, "BEEF-vdW": -1.44}, "work_function_of_the_clean_slab_eV": {"rev-vdW-DF2": 4.91, "r²SCAN+rVV10": 4.88, "optB88-vdW": 4.89, "BEEF-vdW": 4.91}, "tilt_of_each_tail_degrees": [23, 26], "thickness_Å": 5.6, "each_molecule's_bonds_to_the_face_Å": ["C–Ni 1.85, C–Ni 1.98, C–Ni 2.11, C–Al 2.28, C–Al 2.31", "C–Ni 1.86, C–Ni 1.99, C–Ni 2.09, C–Al 2.25, C–Al 2.27"], "packings_relaxed_with_the_potential": 66, "DFT's_other_packings_above_it_eV_per_molecule": [0.0, 0.06]}], "between_the_densities": {"molecules_per_nm²_with_the_lowest_energy_per_molecule": {"rev-vdW-DF2": 3.46, "r²SCAN+rVV10": 3.46, "optB88-vdW": 4.33, "BEEF-vdW": 3.46}, "one_density_is_within_0.05_eV_of_the_lowest_in_every_method": true, "energy_of_each_added_molecule_eV": {"from 3.46 to 4.33 per nm²": {"rev-vdW-DF2": -1.4, "r²SCAN+rVV10": -1.7, "optB88-vdW": -1.5, "BEEF-vdW": -0.6}}, "note": "An added molecule's energy is a small difference between two layers, which magnifies their errors several times."}, "structure_of_one_layer": {"molecules_per_nm²": 4.33, "cell_Å": [[2.857, 8.082, 0.0], [-5.715, 0.0, 0.0], [0.0, 0.0, 30.0]], "atoms_Å": ["Ni 0.00 6.06 1.00 held", "Al -4.29 0.00 1.00 held", "Ni 0.00 0.00 3.02 held", "Al -4.29 2.02 3.02 held", "Ni 0.01 2.03 5.08", "Al 1.42 4.06 5.05", "Ni 0.11 3.97 7.13", "Al 1.44 6.01 7.10", "Ni -2.86 2.02 1.00 held", "Al 1.43 4.04 1.00 held", "Ni 0.00 4.04 3.02 held", "Al 1.43 6.06 3.02 held", "Ni -0.04 6.08 5.10", "Al -1.43 -0.01 5.03", "Ni -2.70 -0.06 7.13", "Al -1.43 2.01 7.07", "Ni -2.86 6.06 1.00 held", "Al -1.43 0.00 1.00 held", "Ni -2.86 0.00 3.02 held", "Al -1.43 2.02 3.02 held", "Ni -2.87 2.03 5.07", "Al -1.41 4.04 5.04", "Ni -2.90 3.98 7.06", "Al -1.45 6.10 7.14", "Ni 0.00 2.02 1.00 held", "Al -1.43 4.04 1.00 held", "Ni -2.86 4.04 3.02 held", "Al -1.43 6.06 3.02 held", "Ni -2.82 6.06 5.07", "Al -4.28 0.02 5.05", "Ni -0.08 -0.03 7.08", "Al -4.28 1.97 7.16", "C 1.30 0.02 8.31", "C 2.35 0.48 8.96", "C 2.77 0.94 10.25", "C 1.85 0.86 11.33", "C 2.19 1.33 12.59", "C 3.45 1.90 12.81", "C 4.36 2.00 11.76", "C 4.04 1.51 10.50", "H 0.87 0.42 11.14", "H 1.47 1.25 13.41", "H 3.71 2.28 13.80", "H 5.34 2.46 11.92", "H 4.77 1.54 9.69", "C -1.61 4.32 8.33", "C -0.50 4.59 8.96", "C 0.02 4.94 10.26", "C 1.30 4.56 10.69", "C 1.70 4.81 12.00", "C 0.84 5.46 12.89", "C -0.42 5.87 12.47", "C -0.83 5.62 11.16", "H 1.97 4.04 9.99", "H 2.69 4.48 12.33", "H 1.17 5.66 13.92", "H -1.09 6.40 13.15", "H -1.82 5.93 10.82"]}, "run_times": ["rev-vdW-DF2 relaxation of a molecule in VASP, with the learned potential PET-MAD-S choosing the steps (14 atoms): 182 s on 32 vCPUs (AMD EPYC).", "single points of a molecule in VASP, in rev-vdW-DF2, optB88-vdW, BEEF-vdW (14 atoms): 249 s on 32 vCPUs (AMD EPYC).", "single points of a molecule in VASP, in r²SCAN+rVV10 (14 atoms): 200 s on 32 vCPUs (AMD EPYC).", "rev-vdW-DF2 relaxation of a molecule in VASP, with the learned potential PET-MAD-S choosing the steps (2 atoms): 160 s on 8 vCPUs (AMD EPYC).", "single points of a molecule in VASP, in rev-vdW-DF2, optB88-vdW, BEEF-vdW (2 atoms): 206 s on 8 vCPUs (AMD EPYC).", "single points of a molecule in VASP, in r²SCAN+rVV10 (2 atoms): 183 s on 8 vCPUs (AMD EPYC).", "search over packings with the learned potential PET-MAD-S and D3, 4 runs (58 to 66 atoms): 250 to 629 s each on 32 vCPUs (AMD EPYC, Intel Xeon).", "rev-vdW-DF2 relaxation in VASP, with the learned potential PET-MAD-S choosing the steps, 6 runs (58 to 66 atoms): 694 to 1,501 s each on 32 vCPUs (AMD EPYC, Intel Xeon).", "rev-vdW-DF2 relaxation in VASP, with the learned potential PET-MAD-S choosing the steps, 7 runs (32 to 40 atoms): 637 to 1,081 s each on 16 vCPUs (AMD EPYC, Intel Xeon).", "single points in VASP, in rev-vdW-DF2, optB88-vdW, BEEF-vdW, 5 runs (58 to 66 atoms): 1,542 to 1,998 s each on 32 vCPUs (AMD EPYC, Intel Xeon).", "single points in VASP, in rev-vdW-DF2, optB88-vdW, BEEF-vdW, 5 runs (32 to 40 atoms): 1,207 to 2,716 s each on 16 vCPUs (AMD EPYC, Intel Xeon).", "single points in VASP, in r²SCAN+rVV10, 4 runs (32 to 66 atoms): 4,913 to 5,790 s each on 32 vCPUs (AMD EPYC).", "single points in VASP, in rev-vdW-DF2, with spin, 2 runs (58 to 66 atoms): 375 to 390 s each on 32 vCPUs (AMD EPYC, Intel Xeon)."]}